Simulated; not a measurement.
{"film": "amorphous In–Zn oxide (In:Zn = 2:1)", "defect": "one added F", "series": "Added F atoms in amorphous In–Zn oxide (In:Zn = 2:1), from site to site", "method": "Plane-wave PAW DFT in our DFT code, at the one k-point (¼, ¼, ¼) and at the film's own fixed lattice. r²SCAN found the structures, with the middle of a smooth cutoff at 330 eV in the searches and then at 540 eV. HSE06, DD-PBE0 and HISS are single points at those structures, at 510 eV. DD-PBE0 has 1/ε∞ = 0.246 of exact exchange, by the film's calculated ε∞, and HISS is a double range-separated hybrid. An even number of electrons was relaxed without spin, and then tested for a lower magnetic state in r²SCAN, but not in the hybrids. \"HSE06, relaxed\" is no single point, but has each structure converged again in HSE06. At each charge DFT relaxed starting structures about the site. Where a first round of those gave a form of the wanted sort, with an even number of electrons, a learned potential proposed more. The lowest form of that sort was taken, which needn't be the lowest in the cell. Where hops were searched, it then settled, step by step, into any lower minimum that it reaches with its charge kept, either over less than 0.2 eV or, if that minimum is no hop away, by a way no higher than its lowest hop. The film wasn't annealed about it. Only the ion F⁻ was searched, between the film's atoms or in the place of an O that it pushes out. The first starts lay within about 3.5 Å of the chosen O, and were followed wherever they relaxed to. A hop moves the defect by over 1.5 Å, or changes which anions are bonded to each other. It keeps its charge all the way, and in r²SCAN has a barrier back of at least 0.15 eV. Ways on which the charge leaves for a band weren't aimed at, and don't count. A move of under 2.5 Å counts only if the ion both loses a metal and gains one. Changing places with an O was hardly searched. A hop may only cross the void that it's in, and leaving that can take several times as much, so the lowest doesn't show how mobile it is. A hop's barrier is r²SCAN's highest saddle over the start, with no zero-point energy or correction for images. Where it has several, those within 0.1 eV of that one were tested too, and some lower ones, as where its prefactor is large. Its rate adds the waiting time over any of them that lengthens the wait by a quarter or more in some method. An untested one may still be the slowest. A rate is along that one way, and counts no time in any minimum but the start. A hop's end may fall further. A single hop may be undone, so these aren't the activation energies of diffusion. Climbing-image nudged elastic bands (NEBs) ran towards the likeliest neighbouring minima. A saddle was sought at each hump, and any that converged was relaxed down both sides, until saddles, or NEBs with no hump, joined the two ends, or a few rounds had run. The lowest hops found are given, with each sort of end in turn. Rates are from harmonic transition-state theory with quantum modes and no thermal expansion, times Skodje and Truhlar's tunnelling factor for a parabolic barrier. A prefactor is one saddle's rate divided by exp(−barrier/kT), so it includes the zero-point energy, which the barrier leaves out. Every method's rate has r²SCAN's prefactor, in which any other mode within 15 cm⁻¹ of zero counts as 15. The modes are the whole cell's, at the lower cutoff. Structures and charges are r²SCAN's. A way that was still unjoined after a few rounds of NEBs was dropped, unless those put it under every joined hop, in which case more were run. In, Ga and Zn count as bonded to O, F or N within 2.65, 2.35 and 2.5 Å, and to Cl within 0.35 more. Two anions are bonded within 2.1 Å, or 2.3 with Cl. A metal's count of O leaves out an added O₂. Its bond to O is broken or made if it passes that length by 0.15 Å on both sides.", "film's_making": "The film is modelled by 8 cubic, periodic and stoichiometric cells of 168 atoms, with no surface and no hydrogen of their own. A learned potential cooled each from a melt, at 30 K/ps from 1,900 to 700 K, at no pressure. Most compositions were cooled more slowly, but those like this one then tend to crystallise. r²SCAN relaxed the cells to zero pressure, though a cube keeps a shear stress of about 1 GPa, and aged them: it put a vacancy (neutral, and +2) or a proton at each O, or a hydride beside each metal atom, relaxed, undid that and relaxed again, and kept any form that was over 0.04 eV lower with no O–O or metal–metal bond. A wider search can still find lower ones. A sputtered or ALD film isn't made so, and its structure may differ.", "known_errors": "At 14 sites of seven such defects in two compositions, r²SCAN's search was repeated with about twice the starts and paths. Two, of F and Cl in an O's place, found lower starts and hadn't ended. Of the others' 14 lowest barriers, eight stayed within 0.05 eV, and six fell, by 3 to 23%, so a lower hop is often missed. Converged again in cells four times as large, in r²SCAN at the lower cutoff, 13 barriers moved by 0.06 eV (root mean square; 4% of their mean), and one of them by about 20%. Another, which moves 26 atoms, didn't converge there. At the same structures, 94 r²SCAN barriers, none of them O₂'s, differed in VASP by 0.05 eV (root mean square; 4% of their mean), and the oxide ion's by 9%. Against the RPA at the same structures, 131 barriers of F, Cl, N₂ and the oxide ion differed by 8% in r²SCAN, 4% in HSE06, 5% in DD-PBE0 and 14% in HISS (root mean squares, over their mean of 1.3 eV). These defects' prefactors weren't tested, and nor was the harmonic approximation.", "lab_check": "We know of no measured barrier or rate that is surely this defect's, so these values are unchecked.", "cell": {"atoms": "In48 Zn24 O96", "side_Å": 13.01, "film's_density_g/cm³": 6.48}, "site": "cell 7, site 121, an O that was chosen at random, apart from its cell's others", "charges": [{"charge": "−1", "start": {"it_is": "a fluoride ion", "its_anions": [{"atom": "F", "its_metals_(and_how_many_O_each_has)": "Zn at 1.91 Å (3 O), Zn at 2.22 Å (4 O), In at 2.37 Å (5 O)", "Bader_charge_e": -0.79}]}, "search": "63 relaxations at neighbouring places, 58 NEBs and 59 saddles, some of which may be the same", "hops": [{"hop": "F moves to another place", "its_move_Å": 4.1, "its_metals": {"kept": "none", "lost": "InZn2", "gained": "In2"}, "saddles_on_the_way": 3, "film's_change": {"furthest_move": "F by 4.10 Å", "move_over_0.5_Å": "1 F, 3 Zn, 6 O and 1 In", "bonds_broken": "3 In–O and 2 Zn–O", "bonds_made": "3 In–O and 3 Zn–O"}, "saddle": {"its_unstable_mode_moves_most": "F", "its_anions": [{"atom": "F", "its_metals_(and_how_many_O_each_has)": "Zn at 2.14 Å (4 O), Zn at 2.16 Å (4 O), In at 2.46 Å (6 O)", "Bader_charge_e": -0.81}], "atoms_within_3.5_Å_of_the_moving_F_xyz": "F 0.00 0.00 0.00; Zn 1.24 0.28 1.72; Zn -1.62 1.19 0.77; In -1.47 -1.52 -1.26; O -2.60 -0.28 0.03; O -0.04 1.68 2.03; O 0.31 -2.61 -0.83; O 2.50 -0.97 0.72; In 1.02 -2.50 1.05; O -0.55 -0.54 -2.89; O 0.59 -1.35 2.71; O 0.83 2.12 -2.32; O -2.54 2.29 -0.74", "imaginary_wavenumber_cm⁻¹": 52}, "end": {"it_is": "a fluoride ion", "its_anions": [{"atom": "F", "its_metals_(and_how_many_O_each_has)": "In at 2.18 Å (4 O), In at 2.24 Å (5 O)", "Bader_charge_e": -0.81}]}, "end_over_the_start_eV": {"r²SCAN": 0.48, "HSE06": 0.65, "DD-PBE0": 0.64, "HISS": 0.88, "HSE06, relaxed": 0.68}, "barrier_eV": {"r²SCAN": 1.24, "HSE06": 1.31, "DD-PBE0": 1.32, "HISS": 1.54, "HSE06, relaxed": 1.34}, "barrier's_range_across_methods": {"eV": 0.3, "percent_of_their_mean": 22}, "repeats": [{"method": "Exact exchange with RPA correlation in our DFT code, on r²SCAN's orbitals, with a screening cutoff of 200 eV and at the same k-point and structures. The program warns of so coarse a mesh, but in one InGaZnO₄ cell a 2×2×2 one moved a level and two barriers of vacancies or H by under 0.01 eV (about 1% of a barrier).", "barrier_eV": 1.28}], "zero-point_change_eV": -0.04, "rates": {"100 °C": {"prefactor_THz": 1.3, "log10_of_the_rate_per_second": {"r²SCAN": -4.6, "HSE06": -5.7, "DD-PBE0": -5.7, "HISS": -8.7, "HSE06, relaxed": -6.0}, "range_in_decades": 4.1}, "250 °C": {"prefactor_THz": 1.1, "log10_of_the_rate_per_second": {"r²SCAN": 0.1, "HSE06": -0.6, "DD-PBE0": -0.7, "HISS": -2.8, "HSE06, relaxed": -0.9}, "range_in_decades": 2.9}, "400 °C": {"prefactor_THz": 0.98, "log10_of_the_rate_per_second": {"r²SCAN": 2.7, "HSE06": 2.1, "DD-PBE0": 2.1, "HISS": 0.5, "HSE06, relaxed": 2.0}, "range_in_decades": 2.3}}}, {"hop": "F moves to another place", "its_move_Å": 3.07, "its_metals": {"kept": "InZn", "lost": "Zn", "gained": "In"}, "saddles_on_the_way": 2, "film's_change": {"furthest_move": "F by 3.07 Å", "move_over_0.5_Å": "1 F, 3 Zn, 10 O and 1 In", "bonds_broken": "3 In–O and 2 Zn–O", "bonds_made": "5 In–O and 3 Zn–O"}, "saddle": {"its_unstable_mode_moves_most": "O", "its_anions": [{"atom": "F", "its_metals_(and_how_many_O_each_has)": "In at 2.15 Å (4 O), Zn at 2.30 Å (4 O), In at 2.33 Å (5 O)", "Bader_charge_e": -0.8}], "moving_O's_metals": "Zn at 1.89 Å (4 O), Zn at 1.92 Å (4 O), In at 2.21 Å (5 O)", "atoms_within_3.5_Å_of_the_moving_O_xyz": "O 0.00 0.00 0.00; Zn -1.05 -0.95 1.25; Zn 1.44 1.03 -0.75; In 0.34 -1.89 -1.09; F -1.39 0.89 -1.91; O 0.28 -0.17 2.74; O 2.21 -1.80 -0.05; In -1.85 2.25 -0.30; O -0.96 -2.83 0.23; O 0.49 -0.88 -2.83; In 2.21 0.04 2.07; O 2.81 1.38 0.65; O -1.70 2.16 1.94; O 1.16 2.57 -1.93"}, "end": {"it_is": "a fluoride ion", "its_anions": [{"atom": "F", "its_metals_(and_how_many_O_each_has)": "In at 2.15 Å (4 O), In at 2.32 Å (5 O), Zn at 2.38 Å (4 O)", "Bader_charge_e": -0.8}]}, "end_over_the_start_eV": {"r²SCAN": 0.67, "HSE06": 0.92, "DD-PBE0": 0.91, "HISS": 1.14, "HSE06, relaxed": 0.9}, "barrier_eV": {"r²SCAN": 1.41, "HSE06": 1.64, "DD-PBE0": 1.63, "HISS": 1.88, "HSE06, relaxed": 1.65}, "barrier's_range_across_methods": {"eV": 0.46, "percent_of_their_mean": 28}, "notes": ["It has no rates, as the start or the saddle has another imaginary mode, or the saddle none.", "Much of the cell rearranges on the way, so its barrier and prefactor may depend strongly on the cell's size."]}], "barriers_of_the_other_hops_that_were_found,_in_r²SCAN_at_the_lower_cutoff_eV": [1.44, 1.45, 1.75, 1.84, 2.07, 2.22, 2.39], "notes": ["While its hops were searched, it settled 0.18 eV under the first search's lowest form, in r²SCAN, and they start from there."]}], "note_on_the_runs": "A run of rough relaxations has up to four, with the time of all and the steps of the longest.", "run_times": ["rough r²SCAN relaxations of a search, in our DFT code, 18 runs (169 atoms): 161 to 1,473 s each on 4 vCPUs (AMD EPYC, AMD EPYC 9755, Intel Xeon).", "rough r²SCAN bands, with their saddles and descents, in our DFT code, 58 runs (169 atoms): 199 to 5,706 s each on 4 vCPUs (AMD EPYC, AMD EPYC 9755, Intel Xeon).", "r²SCAN saddle search and single point, in our DFT code, 2 runs (169 atoms): 305 to 318 s each on 8 vCPUs (Intel Xeon).", "single points in HSE06, DD-PBE0, HISS, with the search for lower states, in our DFT code, 4 runs (169 atoms): 38 to 44 s each on one H100.", "HSE06 saddle search and single point, in our DFT code, 2 runs (169 atoms): 29 to 31 s each on one H100.", "r²SCAN relaxation and single point, in our DFT code, 2 runs (169 atoms): 262 to 362 s each on 8 vCPUs (Intel Xeon).", "HSE06 relaxation and single point, in our DFT code, 2 runs (169 atoms): 23 to 24 s each on one H100.", "the whole cell's rough r²SCAN force constants, by finite differences, in our DFT code, 3 runs (169 atoms): 193 to 201 s each on one H100.", "single point with r²SCAN, then the RPA, in our DFT code, 2 runs (169 atoms): 100 s each on one H100."]}